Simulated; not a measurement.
{"series": "Solutes and the host's own atoms diffusing along the Σ13 (320)[001] symmetric tilt boundary of Cu (fcc)", "what_changes": "the moving element", "about": "These values are gathered from the members' own records, and the series may have further members that aren't given here. A pair of members is compared in the methods that have both. The methods disagree on it if two put it in opposite orders, each by more than any stated margin, and it's otherwise too close to tell if one is within that margin. Signs are counted likewise. A percentage is null where the mean size is within the margin. Agreement between methods doesn't show that they're right.", "quantities": [{"quantity": "activation energy in the easiest direction, in eV", "methods_and_checks": [{"for": ["H", "C", "N", "O", "F", "Mg", "Al", "Si", "P", "S", "Cl", "Ti", "Ni", "Cu's own atoms", "Zn", "Zr", "Ru", "Pd", "Ag", "In", "Ta", "Bi"], "about": "r²SCAN forms and saddles in the DFT code, from a learned potential's search, with the other methods as single points on those structures, scaled to their own lattices. They're at 0 K, with one defect in a small periodic cell. Each activation energy counts from the lowest state in its own cell, so a boundary that binds the mover can have a higher one than the crystal and still carry more. H, B, C, N and O were made to travel only as interstitials. This sort missed its lab check, of activation energies in metals. Differences between guests in one metal were off by 0.41 eV, or 148% of their measured size. Differences between metals' self-diffusion were off by 0.50 eV, or 54% of their measured size. Most guests' measurements are of the triple product, which includes segregation, and were compared with the route's top over the guest in the perfect crystal. The median of three of our higher-energy boundaries stood for a polycrystal. Each was taken in its easiest direction, though a real polycrystal needs the harder ones too."}, {"for": ["Mn", "Co"], "about": "r²SCAN forms and saddles in the DFT code, from a learned potential's search, with the other methods as single points on those structures, scaled to their own lattices. They're at 0 K, with one defect in a small periodic cell. Each activation energy counts from the lowest state in its own cell, so a boundary that binds the mover can have a higher one than the crystal and still carry more. H, B, C, N and O were made to travel only as interstitials. This sort missed its lab check, of activation energies in metals. Differences between guests in one metal were off by 0.41 eV, or 148% of their measured size. Differences between metals' self-diffusion were off by 0.50 eV, or 54% of their measured size. Most guests' measurements are of the triple product, which includes segregation, and were compared with the route's top over the guest in the perfect crystal. The median of three of our higher-energy boundaries stood for a polycrystal. Each was taken in its easiest direction, though a real polycrystal needs the harder ones too."}], "members": [{"member": "H", "r²SCAN": 0.22, "PBEsol": 0.29, "RPBE": 0.17}, {"member": "C", "r²SCAN": 0.75, "PBEsol": 0.79, "RPBE": 0.65}, {"member": "N", "r²SCAN": 0.68, "PBEsol": 0.7, "RPBE": 0.53}, {"member": "O", "r²SCAN": 0.54, "PBEsol": 0.55, "RPBE": 0.41}, {"member": "F", "r²SCAN": 0.76, "PBEsol": 0.8, "RPBE": 0.7}, {"member": "Mg", "r²SCAN": 1.36, "PBEsol": 1.35, "RPBE": 1.13}, {"member": "Al", "r²SCAN": 0.97, "PBEsol": 0.99, "RPBE": 0.74}, {"member": "Si", "r²SCAN": 0.88, "PBEsol": 0.86, "RPBE": 0.74}, {"member": "P", "note": "For P in place of Cu, with one Cu vacancy, at the boundary: at its highest point along [001] the two sides have sheared by 0.5 Å, which one defect couldn't do to a wide boundary, so that barrier may depend on the cell's width. For P as an interstitial, or on a site beside an interstitial Cu atom, at the boundary: in this narrow cell it can travel through its periodic image, by a closed row of displaced atoms or by leaving a part of itself behind, which is no lone defect's route. Such forms, and the hops whose proposed paths do so, were set aside. ", "r²SCAN": 1.04, "PBEsol": 1.05, "RPBE": 0.89}, {"member": "S", "r²SCAN": 0.85, "PBEsol": 0.9, "RPBE": 0.7}, {"member": "Cl", "r²SCAN": 1.06, "PBEsol": 1.07, "RPBE": 0.92}, {"member": "Ti", "note": "For Ti as an interstitial, or on a site beside an interstitial Cu atom, at the boundary: in this narrow cell it can travel through its periodic image, by a closed row of displaced atoms or by leaving a part of itself behind, which is no lone defect's route. Such forms, and the hops whose proposed paths do so, were set aside. ", "r²SCAN": 1.24, "PBEsol": 1.23, "RPBE": 1.02}, {"member": "Mn", "note": "For Mn as an interstitial, or on a site beside an interstitial Cu atom, at the boundary: in this narrow cell it can travel through its periodic image, by a closed row of displaced atoms or by leaving a part of itself behind, which is no lone defect's route. Such forms, and the hops whose proposed paths do so, were set aside. ", "r²SCAN": 1.18, "PBEsol": 1.06, "RPBE": 0.92}, {"member": "Co", "r²SCAN": 0.81, "PBEsol": 0.89, "RPBE": 0.71}, {"member": "Ni", "note": "For Ni as an interstitial, or on a site beside an interstitial Cu atom, at the boundary: in this narrow cell it can travel through its periodic image, by a closed row of displaced atoms or by leaving a part of itself behind, which is no lone defect's route. Such forms, and the hops whose proposed paths do so, were set aside. ", "r²SCAN": 0.86, "PBEsol": 0.86, "RPBE": 0.71}, {"member": "Cu's own atoms", "r²SCAN": 0.71, "PBEsol": 0.73, "RPBE": 0.58}, {"member": "Zn", "r²SCAN": 0.84, "PBEsol": 0.86, "RPBE": 0.7}, {"member": "Zr", "note": "For Zr as an interstitial, or on a site beside an interstitial Cu atom, at the boundary: in this narrow cell it can travel through its periodic image, by a closed row of displaced atoms or by leaving a part of itself behind, which is no lone defect's route. Such forms, and the hops whose proposed paths do so, were set aside. ", "r²SCAN": 1.48, "PBEsol": 1.57, "RPBE": 1.32}, {"member": "Ru", "r²SCAN": 1.04, "PBEsol": 1.05, "RPBE": 0.8}, {"member": "Pd", "r²SCAN": 1.19, "PBEsol": 1.24, "RPBE": 0.98}, {"member": "Ag", "note": "For Ag as an interstitial, or on a site beside an interstitial Cu atom, at the boundary: in this narrow cell it can travel through its periodic image, by a closed row of displaced atoms or by leaving a part of itself behind, which is no lone defect's route. Such forms, and the hops whose proposed paths do so, were set aside. ", "r²SCAN": 1.34, "PBEsol": 1.36, "RPBE": 1.13}, {"member": "In", "note": "For In in place of Cu, with one Cu vacancy, at the boundary: its highest hop along [001] moves 4 atoms at once, by 9.1 Å in all, in a cell only 8.4 Å wide, so its barrier may depend on that width.", "r²SCAN": 1.35, "PBEsol": 1.41, "RPBE": 1.14}, {"member": "Ta", "note": "For Ta as an interstitial, or on a site beside an interstitial Cu atom, at the boundary: in this narrow cell it can travel through its periodic image, by a closed row of displaced atoms or by leaving a part of itself behind, which is no lone defect's route. Such forms, and the hops whose proposed paths do so, were set aside. ", "r²SCAN": 1.49, "PBEsol": 1.5, "RPBE": 1.2}, {"member": "Bi", "r²SCAN": 1.31, "PBEsol": 1.38, "RPBE": 1.12}], "agreement": {"margin": 0.05, "PBEsol against r²SCAN": {"on_each_member's_sign": {"agree": 24, "disagree": 0}, "on_each_pair's_order": {"agree": 246, "disagree": 0, "too_close_to_tell": 30}, "mean_difference": 0.0225, "mean_absolute_difference_as_percent_of_the_mean_size": 3.6, "mean_absolute_difference_in_changes_between_members_as_percent_of_their_mean_size": 12.1}, "RPBE against r²SCAN": {"on_each_member's_sign": {"agree": 24, "disagree": 0}, "on_each_pair's_order": {"agree": 235, "disagree": 0, "too_close_to_tell": 41}, "mean_difference": -0.168, "mean_absolute_difference_as_percent_of_the_mean_size": 16.9, "mean_absolute_difference_in_changes_between_members_as_percent_of_their_mean_size": 19.3}}}, {"quantity": "segregation energy of the lowest state, in eV (negative where it's bound)", "methods_and_checks": [{"for": ["H", "C", "N", "O", "F", "Mg", "Al", "Si", "P", "S", "Cl", "Ti", "Ni", "Zn", "Zr", "Ru", "Pd", "Ag", "In", "Ta", "Bi"], "about": "r²SCAN forms and saddles in the DFT code, from a learned potential's search, with the other methods as single points on those structures, scaled to their own lattices. They're at 0 K, with one defect in a small periodic cell. Each activation energy counts from the lowest state in its own cell, so a boundary that binds the mover can have a higher one than the crystal and still carry more. H, B, C, N and O were made to travel only as interstitials. This sort missed its lab check, of activation energies in metals. Differences between guests in one metal were off by 0.41 eV, or 148% of their measured size. Differences between metals' self-diffusion were off by 0.50 eV, or 54% of their measured size. Most guests' measurements are of the triple product, which includes segregation, and were compared with the route's top over the guest in the perfect crystal. The median of three of our higher-energy boundaries stood for a polycrystal. Each was taken in its easiest direction, though a real polycrystal needs the harder ones too."}, {"for": ["Mn", "Co"], "about": "r²SCAN forms and saddles in the DFT code, from a learned potential's search, with the other methods as single points on those structures, scaled to their own lattices. They're at 0 K, with one defect in a small periodic cell. Each activation energy counts from the lowest state in its own cell, so a boundary that binds the mover can have a higher one than the crystal and still carry more. H, B, C, N and O were made to travel only as interstitials. This sort missed its lab check, of activation energies in metals. Differences between guests in one metal were off by 0.41 eV, or 148% of their measured size. Differences between metals' self-diffusion were off by 0.50 eV, or 54% of their measured size. Most guests' measurements are of the triple product, which includes segregation, and were compared with the route's top over the guest in the perfect crystal. The median of three of our higher-energy boundaries stood for a polycrystal. Each was taken in its easiest direction, though a real polycrystal needs the harder ones too."}], "members": [{"member": "H", "r²SCAN": -0.26, "PBEsol": -0.25, "RPBE": -0.19}, {"member": "C", "r²SCAN": -0.7, "PBEsol": -0.73, "RPBE": -0.5}, {"member": "N", "r²SCAN": -0.78, "PBEsol": -0.79, "RPBE": -0.59}, {"member": "O", "r²SCAN": -1.14, "PBEsol": -1.16, "RPBE": -0.95}, {"member": "F", "r²SCAN": -1.09, "PBEsol": -1.01, "RPBE": -0.92}, {"member": "Mg", "r²SCAN": -0.72, "PBEsol": -0.75, "RPBE": -0.62}, {"member": "Al", "r²SCAN": -0.2, "PBEsol": -0.24, "RPBE": -0.12}, {"member": "Si", "r²SCAN": -0.31, "PBEsol": -0.31, "RPBE": -0.31}, {"member": "P", "note": "For P in place of Cu, with one Cu vacancy, at the boundary: at its highest point along [001] the two sides have sheared by 0.5 Å, which one defect couldn't do to a wide boundary, so that barrier may depend on the cell's width. For P as an interstitial, or on a site beside an interstitial Cu atom, at the boundary: in this narrow cell it can travel through its periodic image, by a closed row of displaced atoms or by leaving a part of itself behind, which is no lone defect's route. Such forms, and the hops whose proposed paths do so, were set aside. ", "r²SCAN": -0.8, "PBEsol": -0.77, "RPBE": -0.73}, {"member": "S", "r²SCAN": -0.88, "PBEsol": -0.84, "RPBE": -0.74}, {"member": "Cl", "r²SCAN": -1.28, "PBEsol": -1.11, "RPBE": -1.11}, {"member": "Ti", "note": "For Ti as an interstitial, or on a site beside an interstitial Cu atom, at the boundary: in this narrow cell it can travel through its periodic image, by a closed row of displaced atoms or by leaving a part of itself behind, which is no lone defect's route. Such forms, and the hops whose proposed paths do so, were set aside. ", "r²SCAN": -0.57, "PBEsol": -0.57, "RPBE": -0.45}, {"member": "Mn", "note": "For Mn as an interstitial, or on a site beside an interstitial Cu atom, at the boundary: in this narrow cell it can travel through its periodic image, by a closed row of displaced atoms or by leaving a part of itself behind, which is no lone defect's route. Such forms, and the hops whose proposed paths do so, were set aside. ", "r²SCAN": -0.43, "PBEsol": -0.28, "RPBE": -0.28}, {"member": "Co", "r²SCAN": -0.01, "PBEsol": -0.01, "RPBE": -0.01}, {"member": "Ni", "note": "For Ni as an interstitial, or on a site beside an interstitial Cu atom, at the boundary: in this narrow cell it can travel through its periodic image, by a closed row of displaced atoms or by leaving a part of itself behind, which is no lone defect's route. Such forms, and the hops whose proposed paths do so, were set aside. ", "r²SCAN": 0.0, "PBEsol": 0.0, "RPBE": 0.0}, {"member": "Zn", "r²SCAN": -0.18, "PBEsol": -0.19, "RPBE": -0.16}, {"member": "Zr", "note": "For Zr as an interstitial, or on a site beside an interstitial Cu atom, at the boundary: in this narrow cell it can travel through its periodic image, by a closed row of displaced atoms or by leaving a part of itself behind, which is no lone defect's route. Such forms, and the hops whose proposed paths do so, were set aside. ", "r²SCAN": -1.29, "PBEsol": -1.28, "RPBE": -1.04}, {"member": "Ru", "r²SCAN": -0.16, "PBEsol": -0.16, "RPBE": -0.04}, {"member": "Pd", "r²SCAN": -0.39, "PBEsol": -0.37, "RPBE": -0.28}, {"member": "Ag", "note": "For Ag as an interstitial, or on a site beside an interstitial Cu atom, at the boundary: in this narrow cell it can travel through its periodic image, by a closed row of displaced atoms or by leaving a part of itself behind, which is no lone defect's route. Such forms, and the hops whose proposed paths do so, were set aside. ", "r²SCAN": -0.68, "PBEsol": -0.65, "RPBE": -0.56}, {"member": "In", "note": "For In in place of Cu, with one Cu vacancy, at the boundary: its highest hop along [001] moves 4 atoms at once, by 9.1 Å in all, in a cell only 8.4 Å wide, so its barrier may depend on that width.", "r²SCAN": -0.96, "PBEsol": -0.96, "RPBE": -0.81}, {"member": "Ta", "note": "For Ta as an interstitial, or on a site beside an interstitial Cu atom, at the boundary: in this narrow cell it can travel through its periodic image, by a closed row of displaced atoms or by leaving a part of itself behind, which is no lone defect's route. Such forms, and the hops whose proposed paths do so, were set aside. ", "r²SCAN": -0.8, "PBEsol": -0.81, "RPBE": -0.58}, {"member": "Bi", "r²SCAN": -1.47, "PBEsol": -1.47, "RPBE": -1.26}], "agreement": {"margin": 0.05, "PBEsol against r²SCAN": {"on_each_member's_sign": {"agree": 21, "disagree": 0, "too_close_to_tell": 2}, "on_each_pair's_order": {"agree": 228, "disagree": 0, "too_close_to_tell": 25}, "mean_difference": 0.017, "mean_absolute_difference_as_percent_of_the_mean_size": 4.6, "mean_absolute_difference_in_changes_between_members_as_percent_of_their_mean_size": 10.0}, "RPBE against r²SCAN": {"on_each_member's_sign": {"agree": 20, "disagree": 0, "too_close_to_tell": 3}, "on_each_pair's_order": {"agree": 228, "disagree": 0, "too_close_to_tell": 25}, "mean_difference": 0.124, "mean_absolute_difference_as_percent_of_the_mean_size": 18.9, "mean_absolute_difference_in_changes_between_members_as_percent_of_their_mean_size": 17.0}}}, {"quantity": "activation energy in the easiest direction less the perfect crystal's, in eV", "methods_and_checks": [{"for": ["H", "C", "N", "O", "F", "Mg", "Al", "Si", "P", "S", "Cl", "Ti", "Ni", "Cu's own atoms", "Zn", "Zr", "Ru", "Pd", "Ag", "In", "Ta", "Bi"], "about": "r²SCAN forms and saddles in the DFT code, from a learned potential's search, with the other methods as single points on those structures, scaled to their own lattices. They're at 0 K, with one defect in a small periodic cell. Each activation energy counts from the lowest state in its own cell, so a boundary that binds the mover can have a higher one than the crystal and still carry more. H, B, C, N and O were made to travel only as interstitials. This sort missed its lab check, of activation energies in metals. Differences between guests in one metal were off by 0.41 eV, or 148% of their measured size. Differences between metals' self-diffusion were off by 0.50 eV, or 54% of their measured size. Most guests' measurements are of the triple product, which includes segregation, and were compared with the route's top over the guest in the perfect crystal. The median of three of our higher-energy boundaries stood for a polycrystal. Each was taken in its easiest direction, though a real polycrystal needs the harder ones too."}, {"for": ["Mn", "Co"], "about": "r²SCAN forms and saddles in the DFT code, from a learned potential's search, with the other methods as single points on those structures, scaled to their own lattices. They're at 0 K, with one defect in a small periodic cell. Each activation energy counts from the lowest state in its own cell, so a boundary that binds the mover can have a higher one than the crystal and still carry more. H, B, C, N and O were made to travel only as interstitials. This sort missed its lab check, of activation energies in metals. Differences between guests in one metal were off by 0.41 eV, or 148% of their measured size. Differences between metals' self-diffusion were off by 0.50 eV, or 54% of their measured size. Most guests' measurements are of the triple product, which includes segregation, and were compared with the route's top over the guest in the perfect crystal. The median of three of our higher-energy boundaries stood for a polycrystal. Each was taken in its easiest direction, though a real polycrystal needs the harder ones too."}], "members": [{"member": "H", "r²SCAN": -0.15, "PBEsol": -0.11, "RPBE": -0.15}, {"member": "C", "r²SCAN": -0.41, "PBEsol": -0.41, "RPBE": -0.41}, {"member": "N", "r²SCAN": -0.4, "PBEsol": -0.39, "RPBE": -0.33}, {"member": "O", "r²SCAN": -0.06, "PBEsol": -0.02, "RPBE": -0.06}, {"member": "F", "r²SCAN": -0.34, "PBEsol": -0.41, "RPBE": -0.34}, {"member": "Mg", "r²SCAN": -0.43, "PBEsol": -0.53, "RPBE": -0.41}, {"member": "Al", "r²SCAN": -0.92, "PBEsol": -1.0, "RPBE": -0.9}, {"member": "Si", "r²SCAN": -0.94, "PBEsol": -1.01, "RPBE": -0.82}, {"member": "P", "note": "For P in place of Cu, with one Cu vacancy, at the boundary: at its highest point along [001] the two sides have sheared by 0.5 Å, which one defect couldn't do to a wide boundary, so that barrier may depend on the cell's width. For P as an interstitial, or on a site beside an interstitial Cu atom, at the boundary: in this narrow cell it can travel through its periodic image, by a closed row of displaced atoms or by leaving a part of itself behind, which is no lone defect's route. Such forms, and the hops whose proposed paths do so, were set aside. ", "r²SCAN": -0.47, "PBEsol": -0.59, "RPBE": -0.4}, {"member": "S", "r²SCAN": -0.63, "PBEsol": -0.71, "RPBE": -0.58}, {"member": "Cl", "r²SCAN": -0.38, "PBEsol": -0.53, "RPBE": -0.32}, {"member": "Ti", "note": "For Ti as an interstitial, or on a site beside an interstitial Cu atom, at the boundary: in this narrow cell it can travel through its periodic image, by a closed row of displaced atoms or by leaving a part of itself behind, which is no lone defect's route. Such forms, and the hops whose proposed paths do so, were set aside. ", "r²SCAN": -0.63, "PBEsol": -0.75, "RPBE": -0.6}, {"member": "Mn", "note": "For Mn as an interstitial, or on a site beside an interstitial Cu atom, at the boundary: in this narrow cell it can travel through its periodic image, by a closed row of displaced atoms or by leaving a part of itself behind, which is no lone defect's route. Such forms, and the hops whose proposed paths do so, were set aside. ", "r²SCAN": -0.71, "PBEsol": -0.97, "RPBE": -0.73}, {"member": "Co", "r²SCAN": -1.17, "PBEsol": -1.47, "RPBE": -1.14}, {"member": "Ni", "note": "For Ni as an interstitial, or on a site beside an interstitial Cu atom, at the boundary: in this narrow cell it can travel through its periodic image, by a closed row of displaced atoms or by leaving a part of itself behind, which is no lone defect's route. Such forms, and the hops whose proposed paths do so, were set aside. ", "r²SCAN": -1.42, "PBEsol": -1.52, "RPBE": -1.26}, {"member": "Cu's own atoms", "r²SCAN": -1.25, "PBEsol": -1.34, "RPBE": -1.11}, {"member": "Zn", "r²SCAN": -1.07, "PBEsol": -1.15, "RPBE": -0.94}, {"member": "Zr", "note": "For Zr as an interstitial, or on a site beside an interstitial Cu atom, at the boundary: in this narrow cell it can travel through its periodic image, by a closed row of displaced atoms or by leaving a part of itself behind, which is no lone defect's route. Such forms, and the hops whose proposed paths do so, were set aside. ", "r²SCAN": -0.08, "PBEsol": -0.1, "RPBE": -0.06}, {"member": "Ru", "r²SCAN": -1.35, "PBEsol": -1.51, "RPBE": -1.4}, {"member": "Pd", "r²SCAN": -0.88, "PBEsol": -0.96, "RPBE": -0.84}, {"member": "Ag", "note": "For Ag as an interstitial, or on a site beside an interstitial Cu atom, at the boundary: in this narrow cell it can travel through its periodic image, by a closed row of displaced atoms or by leaving a part of itself behind, which is no lone defect's route. Such forms, and the hops whose proposed paths do so, were set aside. ", "r²SCAN": -0.46, "PBEsol": -0.56, "RPBE": -0.43}, {"member": "In", "note": "For In in place of Cu, with one Cu vacancy, at the boundary: its highest hop along [001] moves 4 atoms at once, by 9.1 Å in all, in a cell only 8.4 Å wide, so its barrier may depend on that width.", "r²SCAN": -0.34, "PBEsol": -0.38, "RPBE": -0.32}, {"member": "Ta", "note": "For Ta as an interstitial, or on a site beside an interstitial Cu atom, at the boundary: in this narrow cell it can travel through its periodic image, by a closed row of displaced atoms or by leaving a part of itself behind, which is no lone defect's route. Such forms, and the hops whose proposed paths do so, were set aside. ", "r²SCAN": -0.4, "PBEsol": -0.47, "RPBE": -0.56}, {"member": "Bi", "r²SCAN": -0.15, "PBEsol": -0.19, "RPBE": -0.14}], "agreement": {"margin": 0.05, "PBEsol against r²SCAN": {"on_each_member's_sign": {"agree": 23, "disagree": 0, "too_close_to_tell": 1}, "on_each_pair's_order": {"agree": 240, "disagree": 1, "too_close_to_tell": 35}, "mean_difference": -0.085, "mean_absolute_difference_as_percent_of_the_mean_size": 14.8, "mean_absolute_difference_in_changes_between_members_as_percent_of_their_mean_size": 18.3}, "RPBE against r²SCAN": {"on_each_member's_sign": {"agree": 24, "disagree": 0}, "on_each_pair's_order": {"agree": 243, "disagree": 3, "too_close_to_tell": 30}, "mean_difference": 0.0329, "mean_absolute_difference_as_percent_of_the_mean_size": 8.3, "mean_absolute_difference_in_changes_between_members_as_percent_of_their_mean_size": 15.1}}}, {"quantity": "activation energy of that mover's dilute flux in the easiest direction less the perfect crystal's, in eV (with the segregation energy counted)", "methods_and_checks": [{"for": ["H", "C", "N", "O", "F", "Mg", "Al", "Si", "P", "S", "Cl", "Ti", "Ni", "Zn", "Zr", "Ru", "Pd", "Ag", "In", "Ta", "Bi"], "about": "r²SCAN forms and saddles in the DFT code, from a learned potential's search, with the other methods as single points on those structures, scaled to their own lattices. They're at 0 K, with one defect in a small periodic cell. Each activation energy counts from the lowest state in its own cell, so a boundary that binds the mover can have a higher one than the crystal and still carry more. H, B, C, N and O were made to travel only as interstitials. This sort missed its lab check, of activation energies in metals. Differences between guests in one metal were off by 0.41 eV, or 148% of their measured size. Differences between metals' self-diffusion were off by 0.50 eV, or 54% of their measured size. Most guests' measurements are of the triple product, which includes segregation, and were compared with the route's top over the guest in the perfect crystal. The median of three of our higher-energy boundaries stood for a polycrystal. Each was taken in its easiest direction, though a real polycrystal needs the harder ones too."}, {"for": ["Mn", "Co"], "about": "r²SCAN forms and saddles in the DFT code, from a learned potential's search, with the other methods as single points on those structures, scaled to their own lattices. They're at 0 K, with one defect in a small periodic cell. Each activation energy counts from the lowest state in its own cell, so a boundary that binds the mover can have a higher one than the crystal and still carry more. H, B, C, N and O were made to travel only as interstitials. This sort missed its lab check, of activation energies in metals. Differences between guests in one metal were off by 0.41 eV, or 148% of their measured size. Differences between metals' self-diffusion were off by 0.50 eV, or 54% of their measured size. Most guests' measurements are of the triple product, which includes segregation, and were compared with the route's top over the guest in the perfect crystal. The median of three of our higher-energy boundaries stood for a polycrystal. Each was taken in its easiest direction, though a real polycrystal needs the harder ones too."}], "members": [{"member": "H", "r²SCAN": -0.4, "PBEsol": -0.37, "RPBE": -0.34}, {"member": "C", "r²SCAN": -1.11, "PBEsol": -1.14, "RPBE": -0.92}, {"member": "N", "r²SCAN": -1.18, "PBEsol": -1.17, "RPBE": -0.92}, {"member": "O", "r²SCAN": -1.19, "PBEsol": -1.18, "RPBE": -1.01}, {"member": "F", "r²SCAN": -1.43, "PBEsol": -1.43, "RPBE": -1.26}, {"member": "Mg", "r²SCAN": -1.15, "PBEsol": -1.28, "RPBE": -1.03}, {"member": "Al", "r²SCAN": -1.12, "PBEsol": -1.24, "RPBE": -1.02}, {"member": "Si", "r²SCAN": -1.25, "PBEsol": -1.32, "RPBE": -1.13}, {"member": "P", "note": "For P in place of Cu, with one Cu vacancy, at the boundary: at its highest point along [001] the two sides have sheared by 0.5 Å, which one defect couldn't do to a wide boundary, so that barrier may depend on the cell's width. For P as an interstitial, or on a site beside an interstitial Cu atom, at the boundary: in this narrow cell it can travel through its periodic image, by a closed row of displaced atoms or by leaving a part of itself behind, which is no lone defect's route. Such forms, and the hops whose proposed paths do so, were set aside. ", "r²SCAN": -1.26, "PBEsol": -1.36, "RPBE": -1.13}, {"member": "S", "r²SCAN": -1.51, "PBEsol": -1.55, "RPBE": -1.32}, {"member": "Cl", "r²SCAN": -1.67, "PBEsol": -1.64, "RPBE": -1.43}, {"member": "Ti", "note": "For Ti as an interstitial, or on a site beside an interstitial Cu atom, at the boundary: in this narrow cell it can travel through its periodic image, by a closed row of displaced atoms or by leaving a part of itself behind, which is no lone defect's route. Such forms, and the hops whose proposed paths do so, were set aside. ", "r²SCAN": -1.21, "PBEsol": -1.32, "RPBE": -1.05}, {"member": "Mn", "note": "For Mn as an interstitial, or on a site beside an interstitial Cu atom, at the boundary: in this narrow cell it can travel through its periodic image, by a closed row of displaced atoms or by leaving a part of itself behind, which is no lone defect's route. Such forms, and the hops whose proposed paths do so, were set aside. ", "r²SCAN": -1.13, "PBEsol": -1.25, "RPBE": -1.0}, {"member": "Co", "r²SCAN": -1.18, "PBEsol": -1.48, "RPBE": -1.15}, {"member": "Ni", "note": "For Ni as an interstitial, or on a site beside an interstitial Cu atom, at the boundary: in this narrow cell it can travel through its periodic image, by a closed row of displaced atoms or by leaving a part of itself behind, which is no lone defect's route. Such forms, and the hops whose proposed paths do so, were set aside. ", "r²SCAN": -1.42, "PBEsol": -1.52, "RPBE": -1.27}, {"member": "Zn", "r²SCAN": -1.25, "PBEsol": -1.34, "RPBE": -1.1}, {"member": "Zr", "note": "For Zr as an interstitial, or on a site beside an interstitial Cu atom, at the boundary: in this narrow cell it can travel through its periodic image, by a closed row of displaced atoms or by leaving a part of itself behind, which is no lone defect's route. Such forms, and the hops whose proposed paths do so, were set aside. ", "r²SCAN": -1.37, "PBEsol": -1.38, "RPBE": -1.1}, {"member": "Ru", "r²SCAN": -1.52, "PBEsol": -1.68, "RPBE": -1.44}, {"member": "Pd", "r²SCAN": -1.27, "PBEsol": -1.34, "RPBE": -1.12}, {"member": "Ag", "note": "For Ag as an interstitial, or on a site beside an interstitial Cu atom, at the boundary: in this narrow cell it can travel through its periodic image, by a closed row of displaced atoms or by leaving a part of itself behind, which is no lone defect's route. Such forms, and the hops whose proposed paths do so, were set aside. ", "r²SCAN": -1.13, "PBEsol": -1.2, "RPBE": -0.99}, {"member": "In", "note": "For In in place of Cu, with one Cu vacancy, at the boundary: its highest hop along [001] moves 4 atoms at once, by 9.1 Å in all, in a cell only 8.4 Å wide, so its barrier may depend on that width.", "r²SCAN": -1.3, "PBEsol": -1.34, "RPBE": -1.13}, {"member": "Ta", "note": "For Ta as an interstitial, or on a site beside an interstitial Cu atom, at the boundary: in this narrow cell it can travel through its periodic image, by a closed row of displaced atoms or by leaving a part of itself behind, which is no lone defect's route. Such forms, and the hops whose proposed paths do so, were set aside. ", "r²SCAN": -1.2, "PBEsol": -1.28, "RPBE": -1.14}, {"member": "Bi", "r²SCAN": -1.62, "PBEsol": -1.66, "RPBE": -1.4}], "agreement": {"margin": 0.05, "PBEsol against r²SCAN": {"on_each_member's_sign": {"agree": 23, "disagree": 0}, "on_each_pair's_order": {"agree": 178, "disagree": 9, "too_close_to_tell": 66}, "mean_difference": -0.0696, "mean_absolute_difference_as_percent_of_the_mean_size": 6.1, "mean_absolute_difference_in_changes_between_members_as_percent_of_their_mean_size": 32.3}, "RPBE against r²SCAN": {"on_each_member's_sign": {"agree": 23, "disagree": 0}, "on_each_pair's_order": {"agree": 179, "disagree": 1, "too_close_to_tell": 73}, "mean_difference": 0.151, "mean_absolute_difference_as_percent_of_the_mean_size": 12.0, "mean_absolute_difference_in_changes_between_members_as_percent_of_their_mean_size": 29.0}}}]}